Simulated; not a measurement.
{"series": "Cl at the Σ9 (221)[1-10] symmetric tilt boundary of bcc metals", "what_changes": "the host", "about": "These values are gathered from the members' own records, and the series may have further members that aren't given here. A pair of members is compared in the methods that have both. The methods disagree on it if two put it in opposite orders, each by more than any stated margin, and it's otherwise too close to tell if one is within that margin. Signs are counted likewise. A percentage is null where the mean size is within the margin. Agreement between methods doesn't show that they're right.", "quantities": [{"quantity": "segregation energy, in eV: the guest's lowest form at the boundary less its lowest in the bulk, so negative where it's bound", "methods_and_checks": ["r²SCAN relaxations, from a learned potential's search, with the other methods as single points on those structures, scaled to their own lattices. They're at 0 K, with one guest in a small periodic cell. In our tests on 14 cases in metals, twice the area moved the lowest segregation energy by 0.04 eV on average (6% of the mean size, and at most 0.20 eV), and the change in the work of separation by 0.05 eV on average (5% of the mean size, and at most 0.39 eV). Harder searches on other potentials found a form over 0.05 eV lower, in the bulk or at the boundary, in none of 40 random cases, and on the faces in 1 of 40. This sort missed its lab check, of segregation energies in metals. Differences between guests' enthalpies in one metal were off by 0.43 eV, or 139% of their measured size. The median of three of our higher-energy boundaries stood for a polycrystal. Ours is the lowest site's energy at 0 K, while a measurement is made hot, and averages over many sites."], "members": [{"member": "Mo", "note": "In RPBE, at the boundary, there's no value. Another form or spin state lies over 0.05 eV below r²SCAN's lowest there, in that method.", "r²SCAN": -2.37, "PBEsol": -2.07}, {"member": "W", "r²SCAN": -3.49, "PBEsol": -3.09, "RPBE": -3.08}], "agreement": {"margin": 0.05, "all methods": {"on_each_member's_sign": {"agree": 2, "disagree": 0}, "on_each_pair's_order": {"agree": 1, "disagree": 0}}, "PBEsol against r²SCAN": {"on_each_member's_sign": {"agree": 2, "disagree": 0}, "on_each_pair's_order": {"agree": 1, "disagree": 0}, "mean_difference": 0.35, "mean_absolute_difference_as_percent_of_the_mean_size": 11.9, "mean_absolute_difference_in_changes_between_members_as_percent_of_their_mean_size": 8.9}}}, {"quantity": "change in the ideal work of separation, in eV for each guest, when the boundary is parted into two free faces, with the guest in its lowest form on or just under either face", "methods_and_checks": ["r²SCAN relaxations, from a learned potential's search, with the other methods as single points on those structures, scaled to their own lattices. They're at 0 K, with one guest in a small periodic cell. In our tests on 14 cases in metals, twice the area moved the lowest segregation energy by 0.04 eV on average (6% of the mean size, and at most 0.20 eV), and the change in the work of separation by 0.05 eV on average (5% of the mean size, and at most 0.39 eV). Harder searches on other potentials found a form over 0.05 eV lower, in the bulk or at the boundary, in none of 40 random cases, and on the faces in 1 of 40. This sort passed its lab check, of the sign of a guest's effect on cohesion in metals. Most of those measurements are loose, and the size of the change is unchecked."], "members": [{"member": "Mo", "note": "In RPBE, at the boundary, there's no value. Another form or spin state lies over 0.05 eV below r²SCAN's lowest there, in that method.", "r²SCAN": -4.25, "PBEsol": -3.89}, {"member": "W", "r²SCAN": -4.53, "PBEsol": -4.05, "RPBE": -4.47}], "agreement": {"margin": 0.05, "all methods": {"on_each_member's_sign": {"agree": 2, "disagree": 0}, "on_each_pair's_order": {"agree": 1, "disagree": 0}}, "PBEsol against r²SCAN": {"on_each_member's_sign": {"agree": 2, "disagree": 0}, "on_each_pair's_order": {"agree": 1, "disagree": 0}, "mean_difference": 0.42, "mean_absolute_difference_as_percent_of_the_mean_size": 9.6, "mean_absolute_difference_in_changes_between_members_as_percent_of_their_mean_size": 42.9}}}]}